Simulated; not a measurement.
{"series": "Reactions of WF6 in the gas: abstraction at W–F", "what_changes": "the other molecule", "about": "These values are gathered from the members' own records, and the series may have further members that aren't given here. A pair of members is compared in the methods that have both. The methods disagree on it if two put it in opposite orders, each by more than any stated margin, and it's otherwise too close to tell if one is within that margin. Signs are counted likewise. A percentage is null where the mean size is within the margin. Agreement between methods doesn't show that they're right.", "quantities": [{"quantity": "the reaction's enthalpy at 298 K, in kJ/mol", "methods_and_checks": ["Single points in def2-TZVPD in PySCF, on ωB97X-D3(BJ) structures (or in a few cases ωB97X-V's) that the learned potential OrbMol-v2 proposed, with harmonic thermal terms. Each is one reaction of free molecules in the gas, which was listed by rule, and the pair may react faster in another way. Against measurements on small molecules, ωB97M-V missed three of our five marks. Its reaction enthalpies are off by 7 kJ/mol on average (8%) in 27 cases with no transition metal, which passed, and by 20 (24%) in 14 with one, which missed. Its 16 rates of abstraction are off threefold on average, which passed. Its 12 other rates are off twentyfold, and their changes between like cases by 106%, which missed. The worst are its only two of transition metals: Ti(NMe2)4 with NH3 is ten million times too slow, for no known reason, and Fe(CO)4 with H2, which changes spin, 20,000 times too fast. Its 20 activation energies are off by 7 kJ/mol (42%), which missed. In that order CCSD(T), which lacks that Ti case, is off by 6%, 16%, elevenfold, eightfold and 21%. Four more cases have no calculated rate. Nearly all the rates are of silanes and germanes, and none is of Mo, W, Ru, Rh or Ir, nor of an exchange between centres, a silylation, an addition to an oxo or a transfer of O."], "members": [{"member": "WF6 + CH3 → WF5 + CH3F", "note": "Its own record has doubts.", "ωB97M-V": 24.5, "PW6B95-D3(BJ)": 27.5, "PBE0-D3(BJ)": 36.1, "r²SCAN-D4": 90.6}, {"member": "WF6 + GeH3 → WF5 + GeH3F", "note": "Its own record has doubts.", "ωB97M-V": -39.0, "PW6B95-D3(BJ)": -34.4, "PBE0-D3(BJ)": -25.1, "r²SCAN-D4": 14.5}, {"member": "WF6 + H → WF5 + HF", "note": "Its own record has doubts.", "ωB97M-V": -72.5, "PW6B95-D3(BJ)": -65.8, "PBE0-D3(BJ)": -59.7, "r²SCAN-D4": -19.5}, {"member": "WF6 + SiCl3 → WF5 + SiCl3F", "note": "Its own record has doubts.", "ωB97M-V": -158.9, "PW6B95-D3(BJ)": -138.4, "PBE0-D3(BJ)": -128.5, "r²SCAN-D4": -92.7}, {"member": "WF6 + SiH3 → WF5 + SiH3F", "note": "Its own record has doubts.", "ωB97M-V": -141.2, "PW6B95-D3(BJ)": -128.6, "PBE0-D3(BJ)": -114.4, "r²SCAN-D4": -75.7}], "agreement": {"margin": 4.0, "all methods": {"on_each_member's_sign": {"agree": 4, "disagree": 1}, "on_each_pair's_order": {"agree": 10, "disagree": 0}}, "PW6B95-D3(BJ) against ωB97M-V": {"on_each_member's_sign": {"agree": 5, "disagree": 0}, "on_each_pair's_order": {"agree": 10, "disagree": 0}, "mean_difference": 9.48, "mean_absolute_difference_as_percent_of_the_mean_size": 10.9, "mean_absolute_difference_in_changes_between_members_as_percent_of_their_mean_size": 9.2}, "PBE0-D3(BJ) against ωB97M-V": {"on_each_member's_sign": {"agree": 5, "disagree": 0}, "on_each_pair's_order": {"agree": 10, "disagree": 0}, "mean_difference": 19.1, "mean_absolute_difference_as_percent_of_the_mean_size": 21.9, "mean_absolute_difference_in_changes_between_members_as_percent_of_their_mean_size": 11.0}, "r²SCAN-D4 against ωB97M-V": {"on_each_member's_sign": {"agree": 4, "disagree": 1}, "on_each_pair's_order": {"agree": 10, "disagree": 0}, "mean_difference": 60.9, "mean_absolute_difference_as_percent_of_the_mean_size": 69.8, "mean_absolute_difference_in_changes_between_members_as_percent_of_their_mean_size": 8.3}}}, {"quantity": "the enthalpy of the fastest path's highest saddle over the free reactants at 298 K, in kJ/mol", "methods_and_checks": ["Single points in def2-TZVPD in PySCF, on ωB97X-D3(BJ) structures (or in a few cases ωB97X-V's) that the learned potential OrbMol-v2 proposed, with harmonic thermal terms. Each is one reaction of free molecules in the gas, which was listed by rule, and the pair may react faster in another way. Against measurements on small molecules, ωB97M-V missed three of our five marks. Its reaction enthalpies are off by 7 kJ/mol on average (8%) in 27 cases with no transition metal, which passed, and by 20 (24%) in 14 with one, which missed. Its 16 rates of abstraction are off threefold on average, which passed. Its 12 other rates are off twentyfold, and their changes between like cases by 106%, which missed. The worst are its only two of transition metals: Ti(NMe2)4 with NH3 is ten million times too slow, for no known reason, and Fe(CO)4 with H2, which changes spin, 20,000 times too fast. Its 20 activation energies are off by 7 kJ/mol (42%), which missed. In that order CCSD(T), which lacks that Ti case, is off by 6%, 16%, elevenfold, eightfold and 21%. Four more cases have no calculated rate. Nearly all the rates are of silanes and germanes, and none is of Mo, W, Ru, Rh or Ir, nor of an exchange between centres, a silylation, an addition to an oxo or a transfer of O."], "members": [{"member": "WF6 + CH3 → WF5 + CH3F", "note": "Its own record has doubts.", "ωB97M-V": 69.5, "PW6B95-D3(BJ)": 47.6, "PBE0-D3(BJ)": 55.4, "r²SCAN-D4": 48.7}, {"member": "WF6 + GeH3 → WF5 + GeH3F", "note": "Its own record has doubts.", "ωB97M-V": 13.2, "PW6B95-D3(BJ)": -10.7, "PBE0-D3(BJ)": -4.5, "r²SCAN-D4": -6.7}, {"member": "WF6 + H → WF5 + HF", "note": "Its own record has doubts.", "ωB97M-V": 67.7, "PW6B95-D3(BJ)": 53.0, "PBE0-D3(BJ)": 52.0, "r²SCAN-D4": 37.9}, {"member": "WF6 + SiCl3 → WF5 + SiCl3F", "note": "Its own record has doubts.", "ωB97M-V": 11.9, "PW6B95-D3(BJ)": -3.0, "PBE0-D3(BJ)": 3.0, "r²SCAN-D4": -1.8}, {"member": "WF6 + SiH3 → WF5 + SiH3F", "note": "Its own record has doubts.", "ωB97M-V": 27.8, "PW6B95-D3(BJ)": 14.8, "PBE0-D3(BJ)": 20.1, "r²SCAN-D4": 19.8}], "agreement": {"margin": 4.0, "all methods": {"on_each_member's_sign": {"agree": 3, "disagree": 1, "too_close_to_tell": 1}, "on_each_pair's_order": {"agree": 8, "disagree": 1, "too_close_to_tell": 1}}, "PW6B95-D3(BJ) against ωB97M-V": {"on_each_member's_sign": {"agree": 3, "disagree": 1, "too_close_to_tell": 1}, "on_each_pair's_order": {"agree": 8, "disagree": 0, "too_close_to_tell": 2}, "mean_difference": -17.7, "mean_absolute_difference_as_percent_of_the_mean_size": 46.5, "mean_absolute_difference_in_changes_between_members_as_percent_of_their_mean_size": 17.1}, "PBE0-D3(BJ) against ωB97M-V": {"on_each_member's_sign": {"agree": 3, "disagree": 1, "too_close_to_tell": 1}, "on_each_pair's_order": {"agree": 8, "disagree": 0, "too_close_to_tell": 2}, "mean_difference": -12.8, "mean_absolute_difference_as_percent_of_the_mean_size": 33.7, "mean_absolute_difference_in_changes_between_members_as_percent_of_their_mean_size": 15.8}, "r²SCAN-D4 against ωB97M-V": {"on_each_member's_sign": {"agree": 3, "disagree": 1, "too_close_to_tell": 1}, "on_each_pair's_order": {"agree": 8, "disagree": 0, "too_close_to_tell": 2}, "mean_difference": -18.4, "mean_absolute_difference_as_percent_of_the_mean_size": 48.5, "mean_absolute_difference_in_changes_between_members_as_percent_of_their_mean_size": 29.9}}}]}